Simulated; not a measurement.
{"formula": "Cu4GeP10", "space_group": "R3m", "property": "Bader charges", "method": {"name": "r²SCAN, with Bader's analysis of the density", "program": "our DFT code", "known_error": "In our tests on over 100 crystals, our DFT code's and VASP's mean charges of an element differed by 0.01 e in the median, and by about 0.3 e at most, in perchlorates, where our DFT code's match a calculation with all the electrons."}, "notes": ["Sites are numbered by element in the order of the structure's list, and are given only where an element's atoms differ by 0.05 e or more.", "A Bader charge is not an oxidation state: in a salt it's usually smaller, and in an alloy it also counts how the atoms share the space.", "Our own script averages the atoms' charges, and gives any maximum of the density on a bond between two like atoms of a non-metal or metalloid to those atoms."], "caution": "The crystal's structure or ground state is in some doubt; see the notes after the results.", "structure": {"cell": {"a": 7.232, "c": 17.896}, "sites": [["Cu", "3a", 0, 0, 0], ["Cu", "9b", 0.1588, 0.8412, 0.2094], ["Ge", "3a", 0, 0, 0.4124], ["P", "3a", 0, 0, 0.8737], ["P", "9b", 0.1629, 0.8371, 0.8326], ["P", "9b", 0.1657, 0.8343, 0.711], ["P", "9b", 0.1704, 0.8296, 0.3331]], "relaxed_in": "r²SCAN", "starting_structure": "a guess, made by putting other elements into another crystal's structure, and relaxing or resizing it with learned potentials"}, "values": {"mean_charges_e": {"Cu": 0.27, "Ge": 0.47, "P": -0.15}, "charges_of_unlike_sites_e": {"P1": -0.09, "P2": -0.18, "P3": -0.09, "P4": -0.21}, "mean_basin_volumes_Å3": {"Cu": 15.6, "Ge": 21.8, "P": 18.6}}, "ground_state": {"method": "r²SCAN", "program": "our DFT code", "energy_above_hull_meV_per_atom": 24, "magnetic_order": "none"}, "notes_on_the_results": {"notes": ["The remaining notes are on the crystal's structure and ground state.", "In r²SCAN, a gap as narrow as this crystal's is often half the real one, or less."]}, "run_times": {"this_property": ["Our DFT code, r²SCAN single point with Bader charges (15 atoms, 5×5×5 k-mesh): 42 s on 4 vCPUs (Intel Xeon)."]}}